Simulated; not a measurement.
{"series": "Single impacts of H on Si(100)-(2×1), with one H on each dimer atom, along the normal, aimed at a point 0.1 Å from the highest Si atom", "what_changes": "the impact's energy", "about": "These values are gathered from the members' own records, and the series may have further members that aren't given here. A pair of members is compared in the methods that have both. The methods disagree on it if two put it in opposite orders, each by more than any stated margin, and it's otherwise too close to tell if one is within that margin. Signs are counted likewise. A percentage is null where the mean size is within the margin. Agreement between methods doesn't show that they're right.", "quantities": [{"quantity": "the share of its energy that the projectile takes away, in %", "methods_and_checks": ["Each value is from one trajectory of a neutral atom into a slab at rest, by Born–Oppenheimer dynamics in VASP in the functional that is named. It hasn't been checked against measurements. The periodic cells are small, which can change what leaves and the damage. Such cells were tested against much larger ones with Ar, on a learned potential. Where either cell lost an atom off its top, both lost as many in about 70%. The counts of broken bonds differed by 28% of their mean. Bonds are judged by distance."], "members": [{"member": "5 eV", "note": "In r²SCAN: The H is reflected, and keeps 1.52 eV (30.4% of its energy). Nothing else leaves within 223 fs. No bond is left broken or new. Its own record lists a doubt.", "r²SCAN": 30.4}, {"member": "25 eV", "note": "In r²SCAN: The H is reflected, and keeps 20.93 eV (83.7% of its energy). Nothing else leaves within 232 fs. No bond is left broken or new. Its own record lists a doubt.", "r²SCAN": 83.7}]}, {"quantity": "the projectile's greatest depth beneath the host's highest atom, in Å", "methods_and_checks": ["Each value is from one trajectory of a neutral atom into a slab at rest, by Born–Oppenheimer dynamics in VASP in the functional that is named. It hasn't been checked against measurements."], "members": [{"member": "5 eV", "note": "Its own record lists a doubt.", "r²SCAN": -1.03}, {"member": "25 eV", "note": "Its own record lists a doubt.", "r²SCAN": -0.65}]}, {"quantity": "the greatest kinetic energy of any of the slab's atoms, in eV", "methods_and_checks": ["Each value is from one trajectory of a neutral atom into a slab at rest, by Born–Oppenheimer dynamics in VASP in the functional that is named. It hasn't been checked against measurements."], "members": [{"member": "5 eV", "note": "Its own record lists a doubt.", "r²SCAN": 2.67}, {"member": "25 eV", "note": "Its own record lists a doubt.", "r²SCAN": 2.68}]}, {"quantity": "the potential energy at the step with the greatest force on the projectile, in eV", "methods_and_checks": ["Single points in VASP on structures from one r²SCAN trajectory for each member, counted from the slab at rest and the projectile far away. All the methods share those structures, and what an impact leaves is partly chance, so their agreement doesn't make a jump between members a trend. No such energy has been checked against a measurement."], "members": [{"member": "5 eV", "note": "Its own record lists a doubt.", "r²SCAN": 2.54, "r²SCAN+rVV10": 2.52, "PBEsol": 2.44, "RPBE": 2.71}, {"member": "25 eV", "note": "Its own record lists a doubt.", "r²SCAN": 20.74, "r²SCAN+rVV10": 20.71, "PBEsol": 20.45, "RPBE": 20.83}], "agreement": {"margin": 0.2, "all methods": {"on_each_member's_sign": {"agree": 2, "disagree": 0}, "on_each_pair's_order": {"agree": 1, "disagree": 0}}, "r²SCAN+rVV10 against r²SCAN": {"on_each_member's_sign": {"agree": 2, "disagree": 0}, "on_each_pair's_order": {"agree": 1, "disagree": 0}, "mean_difference": -0.025, "mean_absolute_difference_as_percent_of_the_mean_size": 0.2, "mean_absolute_difference_in_changes_between_members_as_percent_of_their_mean_size": 0.1}, "PBEsol against r²SCAN": {"on_each_member's_sign": {"agree": 2, "disagree": 0}, "on_each_pair's_order": {"agree": 1, "disagree": 0}, "mean_difference": -0.195, "mean_absolute_difference_as_percent_of_the_mean_size": 1.7, "mean_absolute_difference_in_changes_between_members_as_percent_of_their_mean_size": 1.0}, "RPBE against r²SCAN": {"on_each_member's_sign": {"agree": 2, "disagree": 0}, "on_each_pair's_order": {"agree": 1, "disagree": 0}, "mean_difference": 0.13, "mean_absolute_difference_as_percent_of_the_mean_size": 1.1, "mean_absolute_difference_in_changes_between_members_as_percent_of_their_mean_size": 0.4}}}]}